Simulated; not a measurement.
{"formula": "Ac2AgAu3", "space_group": "Pmm2", "property": "Bader charges", "method": {"name": "r²SCAN, with Bader's analysis of the density", "program": "our DFT code", "known_error": "In our tests on over 100 crystals, our DFT code's and VASP's mean charges of an element differed by 0.01 e in the median, and by about 0.3 e at most, in perchlorates, where our DFT code's match a calculation with all the electrons."}, "notes": ["Sites are numbered by element in the order of the structure's list, and are given only where an element's atoms differ by 0.05 e or more.", "A Bader charge is not an oxidation state: in a salt it's usually smaller, and in an alloy it also counts how the atoms share the space.", "Our own script averages the atoms' charges, and gives any maximum of the density on a bond between two like atoms of a non-metal or metalloid to those atoms.", "Electrons between the atoms, as in an electride, count as an atom's unless the density has a maximum there.", "The values leave out spin–orbit coupling."], "values": {"mean_charges_e": {"Ac": 1.79, "Ag": -0.54, "Au": -1.01}, "charges_of_unlike_sites_e": {"Au1": -1.02, "Au2": -0.96, "Au3": -1.04}, "mean_basin_volumes_Å3": {"Ac": 25.7, "Ag": 24.5, "Au": 27.8}}, "structure": {"cell": {"a": 3.999, "b": 4.798, "c": 8.293}, "sites": [["Ac", "1a", 0, 0, 0], ["Ac", "1b", 0, 0.5, 0.4867], ["Ag", "1c", 0.5, 0, 0.6623], ["Au", "1c", 0.5, 0, 0.3311], ["Au", "1d", 0.5, 0.5, 0.1581], ["Au", "1d", 0.5, 0.5, 0.8217]], "relaxed_in": "r²SCAN", "starting_structure": "a guess, made by putting other elements into another crystal's structure, and relaxing or resizing it with learned potentials"}, "ground_state": {"method": "r²SCAN", "program": "our DFT code", "energy_above_hull_meV_per_atom": 0, "magnetic_order": "none"}, "run_times": {"this_property": ["Our DFT code, r²SCAN single point with Bader charges (6 atoms, 576 k-points): 86 s on 4 vCPUs (Intel Xeon)."]}}